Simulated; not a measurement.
{"material": "P6₃/mmc Ti₂AlN(0001) on P-4m2 InGaP₂(100) [zincblende (110)]", "family": "metals on semiconductors and insulators", "design": {"substrate": "InGaP2", "film": "Ti2AlN", "fit": 1}, "method": "One abrupt interface between two stoichiometric slabs in vacuum, at 0 K, with the film strained to the substrate. Indices are on the axes of each space group's standard setting. Each crystal was relaxed beforehand in r²SCAN+rVV10 in VASP. The learned potential PET-MAD ranked its faces and endings, and with D3 chose the arrangement, and but for magnetic metals and some other magnets set the film's thinning and inner displacements and each slab's far face, which DFT holds as they are. r²SCAN+rVV10 in our DFT code (PAW, 480 eV, dipole correction) relaxed up to 6 Å on each side of the interface, and the same atoms of each slab alone, for up to three pairs of endings. The values are those of the pair with the highest work of separation less the cost of its two cuts, which is the potential's less what the bare slabs gain in DFT. Band edges are those of the unstrained bulk crystals in HSE06, plus any spin–orbit shift from r²SCAN in VASP, lined up by the atoms' potentials in each slab's middle, and followed to the interface along any field there.", "check_against_measurements": {"summary": "The barriers were compared with published measurements on 249 pairs, whatever face was measured and with a pair's two barriers related by its measured gap, and were 0.45 eV off for electrons and 0.53 for holes (root mean square), with the largest misses on wide gaps. Their differences between two substrates under one metal beat predicting none, though for electrons only narrowly without the gaps of over 5 eV, but those between two metals on one substrate didn't: they were 0.44 eV off against 0.38, though 70% of those measured at 0.2 eV or more had the right sign. The works were compared with those of 62 pairs, mostly from liquid drops on ceramics or glass and then raised by 28% (the median by which the solid metals' calculated surface energies exceed their liquids' measured surface tensions), and were 0.76 J/m² too high on average, most of all on nitrides, SiC and diamond, and their differences were worse than predicting none (1.04 against 0.54 J/m²). The dipole is unchecked. Where two metals' barriers were calculated to differ by 0.65 eV or more, the measured difference was typically a third of that, so a ranking of metals is the calculation's, and may not hold in real contacts. The 25 electron barriers that were calculated at 0.6 eV or less, with 1.5 eV or more for holes, were 0.5 eV too low on average. About a fifth of the library was added after this comparison: most of its magnets, ordered alloys and semimetals, every crystal of over 24 atoms, and those with Pr, Nd or a noble gas. Eleven electron barriers with those metals, seven of them Cr's, were then 0.77 eV off, or 0.43 without Cr on BN, which was 2.2 eV too low. Three more were stopped unfinished.", "properties": {"electron barrier": {"bar": "missed, with an error in a change of substrate of 0.63 eV, against a bar of 0.40 and 1.31 for predicting no change", "least_change_taken_as_resolved": "0.65 eV"}, "hole barrier": {"bar": "missed, with an error in a change of substrate of 0.80 eV, against a bar of 0.40 and 1.71 for predicting no change", "least_change_taken_as_resolved": "0.8 eV"}}, "failed": {"a barrier's change between two metals on one substrate": "an error of 0.44 eV, against a bar of 0.40 and 0.38 for predicting no change", "work of separation": "an error in a change of 1.04 J/m², against a bar of 0.45 and 0.54 for predicting no change"}}, "known_limit": "Against measurements of liquid metals on crystals with a gap, this method's works of separation did worse than predicting no change. They are those of ideal, clean faces, and can be many times the measured ones, above all on diamond, SiC and nitrides.", "warnings": ["Under this face, InGaP₂'s ordered cell has planes with unlike shares of In and Ga, where a random alloy's are alike. So its bare levels and the values belong to this ordering and ending, and needn't be the alloy's.", "InGaP₂ is a small ordered cell, which stands for a crystal whose mixed atoms are usually disordered. Its gap and band edges may differ from a random one's by a few tenths of an eV.", "Nothing tests how far the two crystals would react in time, or whether this interface could be grown. Other faces, endings or oxygen contents can give very different values."], "caution": "Some of these results are doubtful; see the notes after them.", "substrate": {"formula": "InGaP2", "space_group": "P-4m2", "lattice_lengths_A": [3.985, 3.985, 5.709], "face": "(100)", "cells_in_the_ending": 1, "outer_planes_before_relaxing": "GaP, InP at 2.0 Å", "on_the_relaxed_bare_face": "each element's outermost atom lies at a depth of 0.0 Å for P, 0.7 Å for Ga and 2.1 Å for In", "hse06_gap_eV": 1.78, "r2scan_rvv10_gap_without_spin_orbit_coupling_eV": 1.39, "spin_orbit_coupling_included": true, "bare_ionisation_energy_eV": 5.76, "bare_electron_affinity_eV": 3.98}, "film": {"formula": "Ti2AlN", "space_group": "P6_3/mmc", "lattice_lengths_A": [2.975, 2.975, 13.605], "face": "(0001)", "cells_in_the_ending": 1, "outer_planes_before_relaxing": "Ti, N at 1.2 Å, Ti at 2.3 Å", "on_the_relaxed_bare_face": "each element's outermost atom lies at a depth of 0.0 Å for Ti, 1.1 Å for N and 4.6 Å for Al", "note": "The lattice lengths are the unstrained crystal's, and the bare levels the strained film's.", "bare_work_function_eV": 4.87}, "fit": "12 cells of Ti₂AlN(0001) on 4 of InGaP₂(100), with [11-20] along [001], in 91.0 Å² and 192 atoms; the film is strained by +3.1% and −4.0% in the plane and +0.4% along its normal", "values": {"electron_barrier_eV": 0.63, "hole_barrier_eV": 1.15, "work_of_separation_J_per_m2": 3.18, "shortest_distance_across_A": 2.35, "interface_dipole_eV": 0.26}, "standard_errors": {}, "definitions": {"electron_barrier_eV": "The substrate's conduction edge less the Fermi level.", "hole_barrier_eV": "The Fermi level less the substrate's valence edge.", "work_of_separation_J_per_m2": "The energy to part the interface into two relaxed slabs, with the film still strained.", "shortest_distance_across_A": "The shortest distance between an atom of the substrate and one of the film.", "interface_dipole_eV": "How far joining raises the film's levels against the substrate's, from where a common vacuum level puts them."}, "search": ["the learned potential PET-MAD, with D3's dispersion, relaxed 32 placings of 4 pairs of endings, and has a work of separation of 3.40 J/m² for this one", "InGaP₂ ends, before relaxing and in one cell of its face, in GaP, InP at 2.0 Å", "Ti₂AlN ends, before relaxing and in one cell of its face, in Ti, N at 1.2 Å, Ti at 2.3 Å", "InGaP₂'s indices are on its ordered cell's axes, and its (100) is the (110) face of its parent zincblende"], "other_endings": ["in the same DFT with InGaP₂ ending in InP, GaP at 2.0 Å, which ranks 0.13 J/m² behind: electron barrier 0.62 eV, hole barrier 1.16 eV, dipole +0.62 eV and work of separation 3.06 J/m², with a bare ionisation energy of 5.42 eV for InGaP₂ and Ti–P nearest across (its joined cell's furthest atom, of P, moved 1.20 Å; less sure, for a rearranged joined cell and the start of a reaction or of mixing)"], "bonding": "shortest distance across 2.35 Å (Ti–P, the film's atom first); contacts within 1.17 times their covalent radii and 0.7 Å of both atoms' shortest: Ti–P 13.2 per nm² at 2.35–2.96 Å, Ti–Ga 12.1 per nm² at 2.55–3.11 Å", "structure": {"cell_A": [[0.0, 5.709, 0.0], [-15.939, 0.0, 0.0], [0.0, 0.0, 50.4]], "symbols": "In P Ga P In P Ga P In P Ga P In P Ga P In P Ga P In P Ga P In P Ga P In P Ga P In P Ga P In P Ga P In P Ga P In P Ga P In P Ga P In P Ga P In P Ga P In P Ga P In P Ga P In P Ga P In P Ga P In P Ga P In P Ga P In P Ga P In P Ga P In P Ga P Al Ti N Ti Al Ti N Ti Al Ti N Ti Al Ti N Ti Al Ti N Ti Al Ti N Ti Al Ti N Ti Al Ti N Ti Al Ti N Ti Al Ti N Ti Al Ti N Ti Al Ti N Ti Al Ti N Ti Al Ti N Ti Al Ti N Ti Al Ti N Ti Al Ti N Ti Al Ti N Ti Al Ti N Ti Al Ti N Ti Al Ti N Ti Al Ti N Ti Al Ti N Ti Al Ti N Ti", "substrate_atoms": 96, "positions_from_the_learned_potential_A": [[-11.96, 5.31, 7.97], [-9.97, 3.95, 7.4], [-9.96, 2.84, 9.51], [-11.95, 1.53, 9.54], [-11.95, 5.7, 11.57], [-9.96, 4.13, 11.54], [-9.96, 2.85, 13.54], [-11.95, 1.55, 13.54], [-11.95, 0.0, 15.54], [-9.96, 4.16, 15.54], [-9.96, 2.85, 17.53], [-11.95, 1.55, 17.53], [-11.95, 0.0, 19.52], [-9.96, 4.16, 19.52], [-9.96, 2.85, 21.51], [-11.95, 1.55, 21.51], [-11.95, 0.0, 23.5], [-9.96, 4.16, 23.5], [-9.95, 2.79, 25.42], [-11.99, 1.62, 25.44], [-11.95, 0.03, 27.31], [-10.04, 4.1, 27.34], [-10.64, 3.71, 29.6], [-11.61, 0.33, 29.8], [-7.98, 5.31, 7.97], [-5.98, 3.95, 7.4], [-5.98, 2.84, 9.51], [-7.97, 1.53, 9.54], [-7.97, 5.7, 11.57], [-5.98, 4.13, 11.54], [-5.98, 2.85, 13.54], [-7.97, 1.55, 13.54], [-7.97, 0.0, 15.54], [-5.98, 4.16, 15.54], [-5.98, 2.85, 17.53], [-7.97, 1.55, 17.53], [-7.97, 0.0, 19.52], [-5.98, 4.16, 19.52], [-5.98, 2.85, 21.51], [-7.97, 1.55, 21.51], [-7.97, 0.0, 23.5], [-5.98, 4.16, 23.5], [-5.94, 2.81, 25.44], [-7.95, 1.51, 25.56], [-8.01, 5.57, 27.47], [-5.93, 4.14, 27.38], [-5.77, 3.43, 29.58], [-7.86, 0.31, 29.93], [-3.99, 5.31, 7.97], [-2.0, 3.95, 7.4], [-1.99, 2.84, 9.51], [-3.98, 1.53, 9.54], [-3.98, 5.7, 11.57], [-1.99, 4.13, 11.54], [-1.99, 2.85, 13.54], [-3.98, 1.55, 13.54], [-3.98, 0.0, 15.54], [-1.99, 4.16, 15.54], [-1.99, 2.85, 17.53], [-3.98, 1.55, 17.53], [-3.98, 0.0, 19.52], [-1.99, 4.16, 19.52], [-1.99, 2.85, 21.51], [-3.98, 1.55, 21.51], [-3.98, 0.0, 23.5], [-1.99, 4.16, 23.5], [-1.98, 2.89, 25.49], [-3.94, 1.54, 25.52], [-4.0, 0.05, 27.55], [-1.96, 4.23, 27.48], [-2.04, 3.17, 29.54], [-3.81, 1.47, 29.69], [-0.01, 5.31, 7.97], [-13.95, 3.95, 7.4], [-13.94, 2.84, 9.51], [-15.94, 1.53, 9.54], [-15.94, 5.7, 11.57], [-13.95, 4.13, 11.54], [-13.95, 2.85, 13.54], [0.0, 1.55, 13.54], [0.0, 0.0, 15.54], [-13.95, 4.16, 15.54], [-13.95, 2.85, 17.53], [0.0, 1.55, 17.53], [0.0, 0.0, 19.52], [-13.95, 4.16, 19.52], [-13.95, 2.85, 21.51], [0.0, 1.55, 21.51], [0.0, 0.0, 23.5], [-13.95, 4.16, 23.5], [-14.01, 2.86, 25.45], [-0.03, 1.55, 25.54], [-15.91, 0.11, 27.62], [-13.97, 4.23, 27.37], [-13.76, 3.57, 29.57], [-15.85, 1.48, 29.78], [-2.65, 2.99, 43.0], [-1.72, 1.56, 40.76], [-0.83, 2.99, 39.59], [-2.59, 2.99, 38.42], [-1.68, 1.56, 36.21], [-2.6, 2.97, 34.01], [-0.85, 2.98, 32.84], [-1.76, 1.56, 31.6], [-5.3, 4.42, 43.0], [-4.38, 2.99, 40.76], [-3.48, 4.41, 39.59], [-5.25, 4.41, 38.42], [-4.33, 2.99, 36.21], [-5.23, 4.43, 34.0], [-3.48, 4.41, 32.85], [-4.37, 2.98, 31.67], [-2.65, 0.13, 43.0], [-1.72, 4.41, 40.76], [-0.83, 0.13, 39.59], [-2.59, 0.13, 38.42], [-1.68, 4.41, 36.21], [-2.58, 0.14, 34.0], [-0.81, 0.15, 32.84], [-1.74, 4.42, 31.77], [-5.3, 1.56, 43.0], [-4.38, 0.13, 40.76], [-3.48, 1.56, 39.59], [-5.25, 1.56, 38.42], [-4.33, 0.13, 36.21], [-5.24, 1.55, 34.0], [-3.49, 1.55, 32.86], [-4.36, 0.11, 31.65], [-7.96, 2.99, 43.0], [-7.04, 1.56, 40.76], [-6.14, 2.99, 39.59], [-7.9, 2.99, 38.42], [-6.99, 1.56, 36.21], [-7.89, 2.99, 34.01], [-6.11, 3.0, 32.88], [-7.04, 1.61, 31.69], [-10.62, 4.42, 43.0], [-9.69, 2.99, 40.76], [-8.8, 4.41, 39.59], [-10.56, 4.41, 38.42], [-9.65, 2.99, 36.21], [-10.57, 4.43, 34.0], [-8.81, 4.42, 32.83], [-9.69, 2.97, 31.79], [-7.96, 0.13, 43.0], [-7.04, 4.41, 40.76], [-6.14, 0.13, 39.59], [-7.9, 0.13, 38.42], [-6.99, 4.41, 36.21], [-7.9, 0.12, 33.99], [-6.14, 0.14, 32.8], [-7.03, 4.42, 31.67], [-10.62, 1.56, 43.0], [-9.69, 0.13, 40.76], [-8.8, 1.56, 39.59], [-10.56, 1.56, 38.42], [-9.65, 0.13, 36.21], [-10.56, 1.55, 34.0], [-8.78, 1.53, 32.84], [-9.71, 0.1, 31.57], [-13.27, 2.99, 43.0], [-12.35, 1.56, 40.76], [-11.45, 2.99, 39.59], [-13.21, 2.99, 38.42], [-12.3, 1.56, 36.21], [-13.21, 2.98, 33.99], [-11.45, 3.0, 32.85], [-12.34, 1.6, 31.65], [-15.93, 4.42, 43.0], [-15.0, 2.99, 40.76], [-14.11, 4.41, 39.59], [-15.87, 4.41, 38.42], [-14.96, 2.99, 36.21], [-15.87, 4.41, 33.99], [-14.11, 4.4, 32.85], [-15.04, 2.98, 31.67], [-13.27, 0.13, 43.0], [-12.35, 4.41, 40.76], [-11.45, 0.13, 39.59], [-13.21, 0.13, 38.42], [-12.3, 4.41, 36.21], [-13.23, 0.13, 33.98], [-11.47, 0.14, 32.85], [-12.35, 4.41, 31.63], [-15.93, 1.56, 43.0], [-15.0, 0.13, 40.76], [-14.11, 1.56, 39.59], [-15.87, 1.56, 38.42], [-14.96, 0.13, 36.21], [-15.87, 1.56, 33.99], [-14.12, 1.55, 32.78], [-15.04, 0.09, 31.65]], "relaxed_positions_A": [[-11.96, 5.31, 7.97], [-9.97, 3.95, 7.4], [-9.96, 2.84, 9.51], [-11.95, 1.53, 9.54], [-11.95, 5.7, 11.57], [-9.96, 4.13, 11.54], [-9.96, 2.85, 13.54], [-11.95, 1.55, 13.54], [-11.95, 0.0, 15.54], [-9.96, 4.16, 15.54], [-9.96, 2.85, 17.53], [-11.95, 1.55, 17.53], [-11.95, 0.0, 19.52], [-9.96, 4.16, 19.52], [-9.96, 2.85, 21.51], [-11.95, 1.55, 21.51], [-11.95, 0.0, 23.5], [-9.96, 4.16, 23.5], [-9.96, 2.79, 25.44], [-12.0, 1.62, 25.44], [-11.96, 0.0, 27.3], [-10.05, 4.07, 27.38], [-10.72, 3.68, 29.61], [-11.67, 0.32, 29.8], [-7.98, 5.31, 7.97], [-5.98, 3.95, 7.4], [-5.98, 2.84, 9.51], [-7.97, 1.53, 9.54], [-7.97, 5.7, 11.57], [-5.98, 4.13, 11.54], [-5.98, 2.85, 13.54], [-7.97, 1.55, 13.54], [-7.97, 0.0, 15.54], [-5.98, 4.16, 15.54], [-5.98, 2.85, 17.53], [-7.97, 1.55, 17.53], [-7.97, 0.0, 19.52], [-5.98, 4.16, 19.52], [-5.98, 2.85, 21.51], [-7.97, 1.55, 21.51], [-7.97, 0.0, 23.5], [-5.98, 4.16, 23.5], [-5.96, 2.81, 25.45], [-7.97, 1.51, 25.54], [-8.03, 5.58, 27.48], [-5.97, 4.12, 27.39], [-5.93, 3.31, 29.58], [-7.89, 0.35, 29.93], [-3.99, 5.31, 7.97], [-2.0, 3.95, 7.4], [-1.99, 2.84, 9.51], [-3.98, 1.53, 9.54], [-3.98, 5.7, 11.57], [-1.99, 4.13, 11.54], [-1.99, 2.85, 13.54], [-3.98, 1.55, 13.54], [-3.98, 0.0, 15.54], [-1.99, 4.16, 15.54], [-1.99, 2.85, 17.53], [-3.98, 1.55, 17.53], [-3.98, 0.0, 19.52], [-1.99, 4.16, 19.52], [-1.99, 2.85, 21.51], [-3.98, 1.55, 21.51], [-3.98, 0.0, 23.5], [-1.99, 4.16, 23.5], [-2.0, 2.89, 25.51], [-3.97, 1.55, 25.52], [-4.04, 0.04, 27.55], [-2.0, 4.23, 27.49], [-2.26, 3.21, 29.56], [-3.93, 1.47, 29.68], [-0.01, 5.31, 7.97], [-13.95, 3.95, 7.4], [-13.94, 2.84, 9.51], [-15.94, 1.53, 9.54], [-15.94, 5.7, 11.57], [-13.95, 4.13, 11.54], [-13.95, 2.85, 13.54], [0.0, 1.55, 13.54], [0.0, 0.0, 15.54], [-13.95, 4.16, 15.54], [-13.95, 2.85, 17.53], [0.0, 1.55, 17.53], [0.0, 0.0, 19.52], [-13.95, 4.16, 19.52], [-13.95, 2.85, 21.51], [0.0, 1.55, 21.51], [0.0, 0.0, 23.5], [-13.95, 4.16, 23.5], [-14.03, 2.86, 25.47], [-0.05, 1.53, 25.55], [-15.95, 0.11, 27.68], [-13.99, 4.24, 27.37], [-13.72, 3.58, 29.58], [-15.86, 1.51, 29.82], [-2.58, 3.0, 43.05], [-1.66, 1.57, 40.82], [-0.76, 2.99, 39.65], [-2.52, 2.99, 38.48], [-1.61, 1.56, 36.27], [-2.55, 2.97, 34.04], [-0.81, 2.99, 32.84], [-1.7, 1.55, 31.63], [-5.24, 4.42, 43.05], [-4.31, 2.99, 40.82], [-3.42, 4.42, 39.65], [-5.18, 4.42, 38.48], [-4.27, 2.99, 36.27], [-5.2, 4.43, 34.02], [-3.43, 4.4, 32.88], [-4.33, 3.0, 31.68], [-2.58, 0.14, 43.05], [-1.66, 4.42, 40.82], [-0.76, 0.14, 39.65], [-2.52, 0.14, 38.48], [-1.61, 4.42, 36.27], [-2.55, 0.15, 34.04], [-0.78, 0.17, 32.87], [-1.7, 4.45, 31.78], [-5.24, 1.57, 43.05], [-4.31, 0.14, 40.82], [-3.42, 1.57, 39.65], [-5.18, 1.57, 38.48], [-4.27, 0.14, 36.27], [-5.2, 1.56, 34.03], [-3.45, 1.55, 32.86], [-4.29, 0.11, 31.68], [-7.89, 3.0, 43.05], [-6.97, 1.57, 40.82], [-6.07, 2.99, 39.65], [-7.84, 2.99, 38.48], [-6.92, 1.56, 36.27], [-7.85, 3.0, 34.04], [-6.07, 3.01, 32.89], [-7.0, 1.61, 31.7], [-10.55, 4.42, 43.05], [-9.63, 2.99, 40.82], [-8.73, 4.42, 39.65], [-10.49, 4.42, 38.48], [-9.58, 2.99, 36.27], [-10.53, 4.44, 34.04], [-8.76, 4.42, 32.84], [-9.64, 2.97, 31.82], [-7.89, 0.14, 43.05], [-6.97, 4.42, 40.82], [-6.07, 0.14, 39.65], [-7.84, 0.14, 38.48], [-6.92, 4.42, 36.27], [-7.86, 0.13, 34.02], [-6.09, 0.15, 32.81], [-7.0, 4.43, 31.7], [-10.55, 1.57, 43.05], [-9.63, 0.14, 40.82], [-8.73, 1.57, 39.65], [-10.49, 1.57, 38.48], [-9.58, 0.14, 36.27], [-10.52, 1.55, 34.04], [-8.74, 1.53, 32.88], [-9.68, 0.12, 31.61], [-13.21, 3.0, 43.05], [-12.28, 1.57, 40.82], [-11.39, 2.99, 39.65], [-13.15, 2.99, 38.48], [-12.24, 1.56, 36.27], [-13.17, 2.98, 34.02], [-11.4, 3.01, 32.88], [-12.28, 1.61, 31.67], [-15.86, 4.42, 43.05], [-14.94, 2.99, 40.82], [-14.04, 4.42, 39.65], [-15.81, 4.42, 38.48], [-14.89, 2.99, 36.27], [-15.83, 4.42, 34.03], [-14.06, 4.41, 32.88], [-14.99, 3.0, 31.7], [-13.21, 0.14, 43.05], [-12.28, 4.42, 40.82], [-11.39, 0.14, 39.65], [-13.15, 0.14, 38.48], [-12.24, 4.42, 36.27], [-13.19, 0.14, 34.02], [-11.44, 0.15, 32.87], [-12.33, 4.42, 31.66], [-15.86, 1.57, 43.05], [-14.94, 0.14, 40.82], [-14.04, 1.57, 39.65], [-15.81, 1.57, 38.48], [-14.89, 0.14, 36.27], [-15.83, 1.57, 34.02], [-14.08, 1.55, 32.79], [-15.01, 0.1, 31.67]], "largest_force_eV_per_A": 0.06}, "notes_on_the_results": {"warnings": ["The joined cell has rearranged, moving an atom of P in InGaP₂ by 1.3 Å, and another search could end elsewhere.", "The crystals have begun to react or mix, and the values include that. These atoms have lost at least half of their shortest bonds to their own crystal, and are bonded to the other: 1 P of InGaP₂ (from Ga to Ti)."]}, "run_times": ["structure search with the learned potential PET-MAD and D3 (192 atoms): 438 s on 16 vCPUs (AMD EPYC).", "r²SCAN+rVV10 potentials and edges of a bulk crystal in our DFT code (4 atoms): 5 s on 16 vCPUs (AMD EPYC).", "HSE06 band edges of a bulk crystal in our DFT code (4 atoms): 8 s on 16 vCPUs (AMD EPYC).", "r²SCAN+rVV10 relaxation of a slab in our DFT code, 5 runs (96 to 192 atoms): 98 to 1,318 s each on 16 vCPUs (AMD EPYC, Intel Xeon).", "r²SCAN+rVV10 single point of a slab in our DFT code, 2 runs (192 atoms): 211 to 248 s each on 60 vCPUs (AMD EPYC).", "r²SCAN+rVV10 single point of a slab in our DFT code, 3 runs (96 atoms): 25 to 187 s each on 16 vCPUs (Intel Xeon)."]}